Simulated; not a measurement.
{"series": "Solutes and the host's own atoms diffusing along the coincidence interface of Cu(111) with Ru(0001)", "what_changes": "the moving element", "about": "These values are gathered from the members' own records, and the series may have further members that aren't given here. A pair of members is compared in the methods that have both. The methods disagree on it if two put it in opposite orders, each by more than any stated margin, and it's otherwise too close to tell if one is within that margin. Signs are counted likewise. A percentage is null where the mean size is within the margin. Agreement between methods doesn't show that they're right.", "quantities": [{"quantity": "activation energy in the easiest direction, in eV", "methods_and_checks": [{"for": ["H", "Li", "Be", "B", "C", "N", "O", "F", "Na", "Mg", "Al", "Si", "S", "Cl", "Ar", "Ca", "Sc", "Ti", "Ni", "Zn", "Ga", "Ge", "As", "Se", "Br", "Y", "Zr", "Mo", "Ru", "Rh", "Pd", "Ag", "In", "Sn", "Sb", "Te", "La", "Hf", "Ta", "W", "Ir", "Pt", "Au", "Pb", "Bi"], "about": "r²SCAN forms and saddles in the DFT code, from a learned potential's search, with the other methods as single points on those structures, scaled to their own lattices. They're at 0 K, with one defect in a small periodic cell. Each activation energy counts from the lowest state in its own cell, so an interface that binds the mover can have a higher one than the crystal and still carry more. H, B, C, N and O were made to travel only as interstitials. Guests weren't tried inside the liner or cap. This sort missed its lab check, of activation energies along wires' interfaces. Differences between liners or caps were off by 0.39 eV, or 128% of their measured size. Real liners and caps are often amorphous, and ours are crystals."}, {"for": ["Cr"], "about": "r²SCAN forms and saddles in the DFT code, from a learned potential's search, with the other methods as single points on those structures, scaled to their own lattices. They're at 0 K, with one defect in a small periodic cell. Each activation energy counts from the lowest state in its own cell, so an interface that binds the mover can have a higher one than the crystal and still carry more. H, B, C, N and O were made to travel only as interstitials. Guests weren't tried inside the liner or cap. This sort missed its lab check, of activation energies along wires' interfaces. Differences between liners or caps were off by 0.39 eV, or 128% of their measured size. Real liners and caps are often amorphous, and ours are crystals."}], "members": [{"member": "H", "r²SCAN": 0.36, "PBEsol": 0.39, "RPBE": 0.3}, {"member": "Li", "note": "This cell has three times the area of our usual one for this interface, in which a defect can join its own image, so other movers' values in that one aren't strictly comparable.", "r²SCAN": 1.66, "PBEsol": 1.79, "RPBE": 1.49}, {"member": "Be", "note": "This cell has three times the area of our usual one for this interface, in which a defect can join its own image, so other movers' values in that one aren't strictly comparable.", "r²SCAN": 1.53, "PBEsol": 1.63, "RPBE": 1.39}, {"member": "B", "note": "For B as an interstitial, at the interface: at its highest point in either direction the two sides have sheared by 0.4 Å, which one defect couldn't do to a wide interface, so that barrier may depend on the cell's width.", "r²SCAN": 0.81, "PBEsol": 0.8, "RPBE": 0.78}, {"member": "C", "note": "For C on a site, at the interface: in its lowest form the two sides have sheared by 0.4 Å, which one defect couldn't do to a wide interface, so its energy depends on the cell's coverage. For C on a site, at the interface: the host can rebuild around it into a structure that is 0.39 eV lower in r²SCAN, at the relaxations' settings. That was set aside, so its forms here are only metastable.", "r²SCAN": 1.08, "PBEsol": 1.08, "RPBE": 1.01}, {"member": "N", "note": "For N on a site, at the interface: in its lowest form the two sides have sheared by 0.4 Å, which one defect couldn't do to a wide interface, so its energy depends on the cell's coverage. For N on a site, at the interface: the host can rebuild around it into a structure that is 0.12 eV lower in r²SCAN, at the relaxations' settings. That was set aside, so its forms here are only metastable. For N as an interstitial, at the interface: at its highest point in either direction the two sides have sheared by 0.4 Å, which one defect couldn't do to a wide interface, so that barrier may depend on the cell's width.", "r²SCAN": 1.24, "PBEsol": 1.24, "RPBE": 1.11}, {"member": "O", "note": "For O on a site, at the interface: the host can rebuild around it into a structure that is 0.06 eV lower in r²SCAN, at the relaxations' settings. That was set aside, so its forms here are only metastable. For O as an interstitial, at the interface: at its highest point in either direction the two sides have sheared by 0.5 Å, which one defect couldn't do to a wide interface, so that barrier may depend on the cell's width.", "r²SCAN": 1.05, "PBEsol": 1.05, "RPBE": 0.91}, {"member": "F", "note": "This cell has three times the area of our usual one for this interface, in which a defect can join its own image, so other movers' values in that one aren't strictly comparable.", "r²SCAN": 1.42, "PBEsol": 1.48, "RPBE": 1.1}, {"member": "Na", "note": "This cell has three times the area of our usual one for this interface, in which a defect can join its own image, so other movers' values in that one aren't strictly comparable.", "r²SCAN": 1.55, "PBEsol": 1.66, "RPBE": 1.36}, {"member": "Mg", "note": "This cell has three times the area of our usual one for this interface, in which a defect can join its own image, so other movers' values in that one aren't strictly comparable.", "r²SCAN": 1.47, "PBEsol": 1.57, "RPBE": 1.35}, {"member": "Al", "note": "This cell has three times the area of our usual one for this interface, in which a defect can join its own image, so other movers' values in that one aren't strictly comparable.", "r²SCAN": 1.61, "PBEsol": 1.71, "RPBE": 1.44}, {"member": "Si", "note": "This cell has three times the area of our usual one for this interface, in which a defect can join its own image, so other movers' values in that one aren't strictly comparable.", "r²SCAN": 1.46, "PBEsol": 1.56, "RPBE": 1.3}, {"member": "S", "note": "This cell has three times the area of our usual one for this interface, in which a defect can join its own image, so other movers' values in that one aren't strictly comparable.", "r²SCAN": 1.37, "PBEsol": 1.45, "RPBE": 1.26}, {"member": "Cl", "note": "This cell has three times the area of our usual one for this interface, in which a defect can join its own image, so other movers' values in that one aren't strictly comparable.", "r²SCAN": 1.56, "PBEsol": 1.61, "RPBE": 1.35}, {"member": "Ar", "note": "This cell has three times the area of our usual one for this interface, in which a defect can join its own image, so other movers' values in that one aren't strictly comparable.", "r²SCAN": 1.82, "PBEsol": 1.91, "RPBE": 1.64}, {"member": "Ca", "note": "This cell has three times the area of our usual one for this interface, in which a defect can join its own image, so other movers' values in that one aren't strictly comparable.", "r²SCAN": 1.61, "PBEsol": 1.72, "RPBE": 1.42}, {"member": "Sc", "note": "This cell has three times the area of our usual one for this interface, in which a defect can join its own image, so other movers' values in that one aren't strictly comparable.", "r²SCAN": 1.58, "PBEsol": 1.69, "RPBE": 1.37}, {"member": "Ti", "note": "This cell has three times the area of our usual one for this interface, in which a defect can join its own image, so other movers' values in that one aren't strictly comparable.", "r²SCAN": 1.58, "PBEsol": 1.65, "RPBE": 1.47}, {"member": "Cr", "note": "This cell has three times the area of our usual one for this interface, in which a defect can join its own image, so other movers' values in that one aren't strictly comparable.", "r²SCAN": 1.62, "PBEsol": 1.83, "RPBE": 1.52}, {"member": "Ni", "note": "This cell has three times the area of our usual one for this interface, in which a defect can join its own image, so other movers' values in that one aren't strictly comparable.", "r²SCAN": 1.73, "PBEsol": 1.83, "RPBE": 1.57}, {"member": "Zn", "note": "This cell has three times the area of our usual one for this interface, in which a defect can join its own image, so other movers' values in that one aren't strictly comparable.", "r²SCAN": 1.56, "PBEsol": 1.66, "RPBE": 1.4}, {"member": "Ga", "note": "This cell has three times the area of our usual one for this interface, in which a defect can join its own image, so other movers' values in that one aren't strictly comparable.", "r²SCAN": 1.5, "PBEsol": 1.59, "RPBE": 1.35}, {"member": "Ge", "note": "This cell has three times the area of our usual one for this interface, in which a defect can join its own image, so other movers' values in that one aren't strictly comparable.", "r²SCAN": 1.46, "PBEsol": 1.57, "RPBE": 1.31}, {"member": "As", "note": "This cell has three times the area of our usual one for this interface, in which a defect can join its own image, so other movers' values in that one aren't strictly comparable.", "r²SCAN": 1.37, "PBEsol": 1.49, "RPBE": 1.24}, {"member": "Se", "note": "This cell has three times the area of our usual one for this interface, in which a defect can join its own image, so other movers' values in that one aren't strictly comparable.", "r²SCAN": 1.44, "PBEsol": 1.57, "RPBE": 1.27}, {"member": "Br", "note": "This cell has three times the area of our usual one for this interface, in which a defect can join its own image, so other movers' values in that one aren't strictly comparable.", "r²SCAN": 1.57, "PBEsol": 1.56, "RPBE": 1.36}, {"member": "Y", "note": "This cell has three times the area of our usual one for this interface, in which a defect can join its own image, so other movers' values in that one aren't strictly comparable.", "r²SCAN": 1.6, "PBEsol": 1.71, "RPBE": 1.41}, {"member": "Zr", "note": "This cell has three times the area of our usual one for this interface, in which a defect can join its own image, so other movers' values in that one aren't strictly comparable.", "r²SCAN": 1.63, "PBEsol": 1.72, "RPBE": 1.37}, {"member": "Mo", "note": "This cell has three times the area of our usual one for this interface, in which a defect can join its own image, so other movers' values in that one aren't strictly comparable.", "r²SCAN": 1.67, "PBEsol": 1.78, "RPBE": 1.56}, {"member": "Ru", "note": "This cell has three times the area of our usual one for this interface, in which a defect can join its own image, so other movers' values in that one aren't strictly comparable.", "r²SCAN": 1.73, "PBEsol": 1.86, "RPBE": 1.62}, {"member": "Rh", "note": "This cell has three times the area of our usual one for this interface, in which a defect can join its own image, so other movers' values in that one aren't strictly comparable.", "r²SCAN": 1.72, "PBEsol": 1.82, "RPBE": 1.57}, {"member": "Pd", "note": "This cell has three times the area of our usual one for this interface, in which a defect can join its own image, so other movers' values in that one aren't strictly comparable.", "r²SCAN": 1.66, "PBEsol": 1.76, "RPBE": 1.53}, {"member": "Ag", "note": "This cell has three times the area of our usual one for this interface, in which a defect can join its own image, so other movers' values in that one aren't strictly comparable.", "r²SCAN": 1.55, "PBEsol": 1.67, "RPBE": 1.4}, {"member": "In", "note": "This cell has three times the area of our usual one for this interface, in which a defect can join its own image, so other movers' values in that one aren't strictly comparable.", "r²SCAN": 1.47, "PBEsol": 1.58, "RPBE": 1.33}, {"member": "Sn", "note": "This cell has three times the area of our usual one for this interface, in which a defect can join its own image, so other movers' values in that one aren't strictly comparable.", "r²SCAN": 1.46, "PBEsol": 1.57, "RPBE": 1.33}, {"member": "Sb", "note": "This cell has three times the area of our usual one for this interface, in which a defect can join its own image, so other movers' values in that one aren't strictly comparable.", "r²SCAN": 1.39, "PBEsol": 1.48, "RPBE": 1.26}, {"member": "Te", "note": "This cell has three times the area of our usual one for this interface, in which a defect can join its own image, so other movers' values in that one aren't strictly comparable.", "r²SCAN": 1.33, "PBEsol": 1.42, "RPBE": 1.21}, {"member": "La", "note": "This cell has three times the area of our usual one for this interface, in which a defect can join its own image, so other movers' values in that one aren't strictly comparable.", "r²SCAN": 2.14, "PBEsol": 2.17, "RPBE": 1.83}, {"member": "Hf", "note": "This cell has three times the area of our usual one for this interface, in which a defect can join its own image, so other movers' values in that one aren't strictly comparable.", "r²SCAN": 1.49, "PBEsol": 1.6, "RPBE": 1.34}, {"member": "Ta", "note": "This cell has three times the area of our usual one for this interface, in which a defect can join its own image, so other movers' values in that one aren't strictly comparable.", "r²SCAN": 1.67, "PBEsol": 1.73, "RPBE": 1.56}, {"member": "W", "note": "This cell has three times the area of our usual one for this interface, in which a defect can join its own image, so other movers' values in that one aren't strictly comparable.", "r²SCAN": 1.69, "PBEsol": 1.82, "RPBE": 1.63}, {"member": "Ir", "note": "This cell has three times the area of our usual one for this interface, in which a defect can join its own image, so other movers' values in that one aren't strictly comparable.", "r²SCAN": 1.84, "PBEsol": 1.92, "RPBE": 1.68}, {"member": "Pt", "note": "This cell has three times the area of our usual one for this interface, in which a defect can join its own image, so other movers' values in that one aren't strictly comparable.", "r²SCAN": 1.73, "PBEsol": 1.79, "RPBE": 1.6}, {"member": "Au", "note": "This cell has three times the area of our usual one for this interface, in which a defect can join its own image, so other movers' values in that one aren't strictly comparable.", "r²SCAN": 1.59, "PBEsol": 1.69, "RPBE": 1.44}, {"member": "Pb", "note": "This cell has three times the area of our usual one for this interface, in which a defect can join its own image, so other movers' values in that one aren't strictly comparable.", "r²SCAN": 1.32, "PBEsol": 1.41, "RPBE": 1.18}, {"member": "Bi", "note": "This cell has three times the area of our usual one for this interface, in which a defect can join its own image, so other movers' values in that one aren't strictly comparable.", "r²SCAN": 1.39, "PBEsol": 1.5, "RPBE": 1.26}], "agreement": {"margin": 0.05, "PBEsol against r²SCAN": {"on_each_member's_sign": {"agree": 46, "disagree": 0}, "on_each_pair's_order": {"agree": 832, "disagree": 0, "too_close_to_tell": 203}, "mean_difference": 0.0872, "mean_absolute_difference_as_percent_of_the_mean_size": 5.9, "mean_absolute_difference_in_changes_between_members_as_percent_of_their_mean_size": 16.5}, "RPBE against r²SCAN": {"on_each_member's_sign": {"agree": 46, "disagree": 0}, "on_each_pair's_order": {"agree": 802, "disagree": 2, "too_close_to_tell": 231}, "mean_difference": -0.15, "mean_absolute_difference_as_percent_of_the_mean_size": 10.0, "mean_absolute_difference_in_changes_between_members_as_percent_of_their_mean_size": 21.3}}}, {"quantity": "segregation energy of the lowest state, in eV (negative where it's bound)", "methods_and_checks": [{"for": ["H", "Li", "Be", "B", "C", "N", "O", "F", "Na", "Mg", "Al", "Si", "S", "Cl", "Ar", "Ca", "Sc", "Ti", "Ni", "Zn", "Ga", "Ge", "As", "Se", "Br", "Y", "Zr", "Mo", "Ru", "Rh", "Pd", "Ag", "In", "Sn", "Sb", "Te", "La", "Hf", "Ta", "W", "Ir", "Pt", "Au", "Pb", "Bi"], "about": "r²SCAN forms and saddles in the DFT code, from a learned potential's search, with the other methods as single points on those structures, scaled to their own lattices. They're at 0 K, with one defect in a small periodic cell. Each activation energy counts from the lowest state in its own cell, so an interface that binds the mover can have a higher one than the crystal and still carry more. H, B, C, N and O were made to travel only as interstitials. Guests weren't tried inside the liner or cap. This sort missed its lab check, of activation energies along wires' interfaces. Differences between liners or caps were off by 0.39 eV, or 128% of their measured size. Real liners and caps are often amorphous, and ours are crystals."}, {"for": ["Cr"], "about": "r²SCAN forms and saddles in the DFT code, from a learned potential's search, with the other methods as single points on those structures, scaled to their own lattices. They're at 0 K, with one defect in a small periodic cell. Each activation energy counts from the lowest state in its own cell, so an interface that binds the mover can have a higher one than the crystal and still carry more. H, B, C, N and O were made to travel only as interstitials. Guests weren't tried inside the liner or cap. This sort missed its lab check, of activation energies along wires' interfaces. Differences between liners or caps were off by 0.39 eV, or 128% of their measured size. Real liners and caps are often amorphous, and ours are crystals."}], "members": [{"member": "H", "r²SCAN": -0.34, "PBEsol": -0.34, "RPBE": -0.39}, {"member": "Li", "note": "This cell has three times the area of our usual one for this interface, in which a defect can join its own image, so other movers' values in that one aren't strictly comparable.", "r²SCAN": -0.15, "PBEsol": -0.12, "RPBE": -0.1}, {"member": "Be", "note": "This cell has three times the area of our usual one for this interface, in which a defect can join its own image, so other movers' values in that one aren't strictly comparable.", "r²SCAN": -0.27, "PBEsol": -0.26, "RPBE": -0.23}, {"member": "B", "note": "For B as an interstitial, at the interface: at its highest point in either direction the two sides have sheared by 0.4 Å, which one defect couldn't do to a wide interface, so that barrier may depend on the cell's width.", "r²SCAN": -1.69, "PBEsol": -1.62, "RPBE": -1.74}, {"member": "C", "note": "For C on a site, at the interface: in its lowest form the two sides have sheared by 0.4 Å, which one defect couldn't do to a wide interface, so its energy depends on the cell's coverage. For C on a site, at the interface: the host can rebuild around it into a structure that is 0.39 eV lower in r²SCAN, at the relaxations' settings. That was set aside, so its forms here are only metastable.", "r²SCAN": -2.0, "PBEsol": -1.98, "RPBE": -2.03}, {"member": "N", "note": "For N on a site, at the interface: in its lowest form the two sides have sheared by 0.4 Å, which one defect couldn't do to a wide interface, so its energy depends on the cell's coverage. For N on a site, at the interface: the host can rebuild around it into a structure that is 0.12 eV lower in r²SCAN, at the relaxations' settings. That was set aside, so its forms here are only metastable. For N as an interstitial, at the interface: at its highest point in either direction the two sides have sheared by 0.4 Å, which one defect couldn't do to a wide interface, so that barrier may depend on the cell's width.", "r²SCAN": -1.71, "PBEsol": -1.76, "RPBE": -1.74}, {"member": "O", "note": "For O on a site, at the interface: the host can rebuild around it into a structure that is 0.06 eV lower in r²SCAN, at the relaxations' settings. That was set aside, so its forms here are only metastable. For O as an interstitial, at the interface: at its highest point in either direction the two sides have sheared by 0.5 Å, which one defect couldn't do to a wide interface, so that barrier may depend on the cell's width.", "r²SCAN": -0.81, "PBEsol": -0.91, "RPBE": -0.86}, {"member": "F", "note": "This cell has three times the area of our usual one for this interface, in which a defect can join its own image, so other movers' values in that one aren't strictly comparable.", "r²SCAN": -0.52, "PBEsol": -0.49, "RPBE": -0.38}, {"member": "Na", "note": "This cell has three times the area of our usual one for this interface, in which a defect can join its own image, so other movers' values in that one aren't strictly comparable.", "r²SCAN": -0.28, "PBEsol": -0.22, "RPBE": -0.25}, {"member": "Mg", "note": "This cell has three times the area of our usual one for this interface, in which a defect can join its own image, so other movers' values in that one aren't strictly comparable.", "r²SCAN": -0.22, "PBEsol": -0.19, "RPBE": -0.24}, {"member": "Al", "note": "This cell has three times the area of our usual one for this interface, in which a defect can join its own image, so other movers' values in that one aren't strictly comparable.", "r²SCAN": -0.37, "PBEsol": -0.34, "RPBE": -0.37}, {"member": "Si", "note": "This cell has three times the area of our usual one for this interface, in which a defect can join its own image, so other movers' values in that one aren't strictly comparable.", "r²SCAN": -0.5, "PBEsol": -0.49, "RPBE": -0.5}, {"member": "S", "note": "This cell has three times the area of our usual one for this interface, in which a defect can join its own image, so other movers' values in that one aren't strictly comparable.", "r²SCAN": -0.59, "PBEsol": -0.57, "RPBE": -0.66}, {"member": "Cl", "note": "This cell has three times the area of our usual one for this interface, in which a defect can join its own image, so other movers' values in that one aren't strictly comparable.", "r²SCAN": -0.52, "PBEsol": -0.45, "RPBE": -0.42}, {"member": "Ar", "note": "This cell has three times the area of our usual one for this interface, in which a defect can join its own image, so other movers' values in that one aren't strictly comparable.", "r²SCAN": -0.68, "PBEsol": -0.56, "RPBE": -0.58}, {"member": "Ca", "note": "This cell has three times the area of our usual one for this interface, in which a defect can join its own image, so other movers' values in that one aren't strictly comparable.", "r²SCAN": -0.63, "PBEsol": -0.56, "RPBE": -0.59}, {"member": "Sc", "note": "This cell has three times the area of our usual one for this interface, in which a defect can join its own image, so other movers' values in that one aren't strictly comparable.", "r²SCAN": -0.71, "PBEsol": -0.65, "RPBE": -0.66}, {"member": "Ti", "note": "This cell has three times the area of our usual one for this interface, in which a defect can join its own image, so other movers' values in that one aren't strictly comparable.", "r²SCAN": -0.99, "PBEsol": -0.9, "RPBE": -0.97}, {"member": "Cr", "note": "This cell has three times the area of our usual one for this interface, in which a defect can join its own image, so other movers' values in that one aren't strictly comparable.", "r²SCAN": -0.3, "PBEsol": -0.41, "RPBE": -0.33}, {"member": "Ni", "note": "This cell has three times the area of our usual one for this interface, in which a defect can join its own image, so other movers' values in that one aren't strictly comparable.", "r²SCAN": -0.04, "PBEsol": -0.04, "RPBE": -0.03}, {"member": "Zn", "note": "This cell has three times the area of our usual one for this interface, in which a defect can join its own image, so other movers' values in that one aren't strictly comparable.", "r²SCAN": -0.13, "PBEsol": -0.12, "RPBE": -0.14}, {"member": "Ga", "note": "This cell has three times the area of our usual one for this interface, in which a defect can join its own image, so other movers' values in that one aren't strictly comparable.", "r²SCAN": -0.31, "PBEsol": -0.29, "RPBE": -0.31}, {"member": "Ge", "note": "This cell has three times the area of our usual one for this interface, in which a defect can join its own image, so other movers' values in that one aren't strictly comparable.", "r²SCAN": -0.42, "PBEsol": -0.4, "RPBE": -0.42}, {"member": "As", "note": "This cell has three times the area of our usual one for this interface, in which a defect can join its own image, so other movers' values in that one aren't strictly comparable.", "r²SCAN": -0.41, "PBEsol": -0.41, "RPBE": -0.43}, {"member": "Se", "note": "This cell has three times the area of our usual one for this interface, in which a defect can join its own image, so other movers' values in that one aren't strictly comparable.", "r²SCAN": -0.42, "PBEsol": -0.43, "RPBE": -0.41}, {"member": "Br", "note": "This cell has three times the area of our usual one for this interface, in which a defect can join its own image, so other movers' values in that one aren't strictly comparable.", "r²SCAN": -0.57, "PBEsol": -0.44, "RPBE": -0.5}, {"member": "Y", "note": "This cell has three times the area of our usual one for this interface, in which a defect can join its own image, so other movers' values in that one aren't strictly comparable.", "r²SCAN": -0.95, "PBEsol": -0.88, "RPBE": -0.89}, {"member": "Zr", "note": "This cell has three times the area of our usual one for this interface, in which a defect can join its own image, so other movers' values in that one aren't strictly comparable.", "r²SCAN": -1.14, "PBEsol": -1.05, "RPBE": -1.06}, {"member": "Mo", "note": "This cell has three times the area of our usual one for this interface, in which a defect can join its own image, so other movers' values in that one aren't strictly comparable.", "r²SCAN": -1.27, "PBEsol": -1.2, "RPBE": -1.24}, {"member": "Ru", "note": "This cell has three times the area of our usual one for this interface, in which a defect can join its own image, so other movers' values in that one aren't strictly comparable.", "r²SCAN": -0.41, "PBEsol": -0.43, "RPBE": -0.4}, {"member": "Rh", "note": "This cell has three times the area of our usual one for this interface, in which a defect can join its own image, so other movers' values in that one aren't strictly comparable.", "r²SCAN": -0.06, "PBEsol": -0.09, "RPBE": -0.08}, {"member": "Pd", "note": "This cell has three times the area of our usual one for this interface, in which a defect can join its own image, so other movers' values in that one aren't strictly comparable.", "r²SCAN": 0.02, "PBEsol": 0.02, "RPBE": -0.02}, {"member": "Ag", "note": "This cell has three times the area of our usual one for this interface, in which a defect can join its own image, so other movers' values in that one aren't strictly comparable.", "r²SCAN": -0.04, "PBEsol": -0.04, "RPBE": -0.09}, {"member": "In", "note": "This cell has three times the area of our usual one for this interface, in which a defect can join its own image, so other movers' values in that one aren't strictly comparable.", "r²SCAN": -0.32, "PBEsol": -0.3, "RPBE": -0.37}, {"member": "Sn", "note": "This cell has three times the area of our usual one for this interface, in which a defect can join its own image, so other movers' values in that one aren't strictly comparable.", "r²SCAN": -0.45, "PBEsol": -0.43, "RPBE": -0.5}, {"member": "Sb", "note": "This cell has three times the area of our usual one for this interface, in which a defect can join its own image, so other movers' values in that one aren't strictly comparable.", "r²SCAN": -0.52, "PBEsol": -0.5, "RPBE": -0.56}, {"member": "Te", "note": "This cell has three times the area of our usual one for this interface, in which a defect can join its own image, so other movers' values in that one aren't strictly comparable.", "r²SCAN": -0.5, "PBEsol": -0.5, "RPBE": -0.56}, {"member": "La", "note": "This cell has three times the area of our usual one for this interface, in which a defect can join its own image, so other movers' values in that one aren't strictly comparable.", "r²SCAN": -1.41, "PBEsol": -1.37, "RPBE": -1.35}, {"member": "Hf", "note": "This cell has three times the area of our usual one for this interface, in which a defect can join its own image, so other movers' values in that one aren't strictly comparable.", "r²SCAN": -0.96, "PBEsol": -0.89, "RPBE": -0.97}, {"member": "Ta", "note": "This cell has three times the area of our usual one for this interface, in which a defect can join its own image, so other movers' values in that one aren't strictly comparable.", "r²SCAN": -1.3, "PBEsol": -1.2, "RPBE": -1.31}, {"member": "W", "note": "This cell has three times the area of our usual one for this interface, in which a defect can join its own image, so other movers' values in that one aren't strictly comparable.", "r²SCAN": -1.4, "PBEsol": -1.31, "RPBE": -1.39}, {"member": "Ir", "note": "This cell has three times the area of our usual one for this interface, in which a defect can join its own image, so other movers' values in that one aren't strictly comparable.", "r²SCAN": -0.18, "PBEsol": -0.22, "RPBE": -0.19}, {"member": "Pt", "note": "This cell has three times the area of our usual one for this interface, in which a defect can join its own image, so other movers' values in that one aren't strictly comparable.", "r²SCAN": 0.03, "PBEsol": 0.03, "RPBE": -0.01}, {"member": "Au", "note": "This cell has three times the area of our usual one for this interface, in which a defect can join its own image, so other movers' values in that one aren't strictly comparable.", "r²SCAN": -0.03, "PBEsol": -0.03, "RPBE": -0.08}, {"member": "Pb", "note": "This cell has three times the area of our usual one for this interface, in which a defect can join its own image, so other movers' values in that one aren't strictly comparable.", "r²SCAN": -0.4, "PBEsol": -0.39, "RPBE": -0.48}, {"member": "Bi", "note": "This cell has three times the area of our usual one for this interface, in which a defect can join its own image, so other movers' values in that one aren't strictly comparable.", "r²SCAN": -0.49, "PBEsol": -0.49, "RPBE": -0.57}], "agreement": {"margin": 0.05, "PBEsol against r²SCAN": {"on_each_member's_sign": {"agree": 41, "disagree": 0, "too_close_to_tell": 5}, "on_each_pair's_order": {"agree": 922, "disagree": 2, "too_close_to_tell": 111}, "mean_difference": 0.0248, "mean_absolute_difference_as_percent_of_the_mean_size": 6.8, "mean_absolute_difference_in_changes_between_members_as_percent_of_their_mean_size": 10.1}, "RPBE against r²SCAN": {"on_each_member's_sign": {"agree": 41, "disagree": 0, "too_close_to_tell": 5}, "on_each_pair's_order": {"agree": 905, "disagree": 7, "too_close_to_tell": 123}, "mean_difference": -0.00087, "mean_absolute_difference_as_percent_of_the_mean_size": 6.8, "mean_absolute_difference_in_changes_between_members_as_percent_of_their_mean_size": 10.7}}}, {"quantity": "activation energy in the easiest direction less the perfect crystal's, in eV", "methods_and_checks": [{"for": ["H", "Li", "Be", "B", "C", "N", "O", "F", "Na", "Mg", "Al", "Si", "S", "Cl", "Ar", "Ca", "Sc", "Ti", "Ni", "Zn", "Ga", "Ge", "As", "Se", "Br", "Y", "Zr", "Mo", "Ru", "Rh", "Pd", "Ag", "In", "Sn", "Sb", "Te", "La", "Hf", "Ta", "W", "Ir", "Pt", "Au", "Pb", "Bi"], "about": "r²SCAN forms and saddles in the DFT code, from a learned potential's search, with the other methods as single points on those structures, scaled to their own lattices. They're at 0 K, with one defect in a small periodic cell. Each activation energy counts from the lowest state in its own cell, so an interface that binds the mover can have a higher one than the crystal and still carry more. H, B, C, N and O were made to travel only as interstitials. Guests weren't tried inside the liner or cap. This sort missed its lab check, of activation energies along wires' interfaces. Differences between liners or caps were off by 0.39 eV, or 128% of their measured size. Real liners and caps are often amorphous, and ours are crystals."}, {"for": ["Cr"], "about": "r²SCAN forms and saddles in the DFT code, from a learned potential's search, with the other methods as single points on those structures, scaled to their own lattices. They're at 0 K, with one defect in a small periodic cell. Each activation energy counts from the lowest state in its own cell, so an interface that binds the mover can have a higher one than the crystal and still carry more. H, B, C, N and O were made to travel only as interstitials. Guests weren't tried inside the liner or cap. This sort missed its lab check, of activation energies along wires' interfaces. Differences between liners or caps were off by 0.39 eV, or 128% of their measured size. Real liners and caps are often amorphous, and ours are crystals."}], "members": [{"member": "H", "r²SCAN": 0.0, "PBEsol": -0.02, "RPBE": -0.01}, {"member": "Li", "note": "This cell has three times the area of our usual one for this interface, in which a defect can join its own image, so other movers' values in that one aren't strictly comparable.", "r²SCAN": -0.23, "PBEsol": -0.21, "RPBE": -0.14}, {"member": "Be", "note": "This cell has three times the area of our usual one for this interface, in which a defect can join its own image, so other movers' values in that one aren't strictly comparable.", "r²SCAN": -0.26, "PBEsol": -0.26, "RPBE": -0.18}, {"member": "B", "note": "For B as an interstitial, at the interface: at its highest point in either direction the two sides have sheared by 0.4 Å, which one defect couldn't do to a wide interface, so that barrier may depend on the cell's width.", "r²SCAN": -0.14, "PBEsol": -0.18, "RPBE": -0.1}, {"member": "C", "note": "For C on a site, at the interface: in its lowest form the two sides have sheared by 0.4 Å, which one defect couldn't do to a wide interface, so its energy depends on the cell's coverage. For C on a site, at the interface: the host can rebuild around it into a structure that is 0.39 eV lower in r²SCAN, at the relaxations' settings. That was set aside, so its forms here are only metastable.", "r²SCAN": -0.08, "PBEsol": -0.12, "RPBE": -0.05}, {"member": "N", "note": "For N on a site, at the interface: in its lowest form the two sides have sheared by 0.4 Å, which one defect couldn't do to a wide interface, so its energy depends on the cell's coverage. For N on a site, at the interface: the host can rebuild around it into a structure that is 0.12 eV lower in r²SCAN, at the relaxations' settings. That was set aside, so its forms here are only metastable. For N as an interstitial, at the interface: at its highest point in either direction the two sides have sheared by 0.4 Å, which one defect couldn't do to a wide interface, so that barrier may depend on the cell's width.", "r²SCAN": 0.16, "PBEsol": 0.16, "RPBE": 0.25}, {"member": "O", "note": "For O on a site, at the interface: the host can rebuild around it into a structure that is 0.06 eV lower in r²SCAN, at the relaxations' settings. That was set aside, so its forms here are only metastable. For O as an interstitial, at the interface: at its highest point in either direction the two sides have sheared by 0.5 Å, which one defect couldn't do to a wide interface, so that barrier may depend on the cell's width.", "r²SCAN": 0.45, "PBEsol": 0.48, "RPBE": 0.45}, {"member": "F", "note": "This cell has three times the area of our usual one for this interface, in which a defect can join its own image, so other movers' values in that one aren't strictly comparable.", "r²SCAN": 0.32, "PBEsol": 0.27, "RPBE": 0.07}, {"member": "Na", "note": "This cell has three times the area of our usual one for this interface, in which a defect can join its own image, so other movers' values in that one aren't strictly comparable.", "r²SCAN": -0.06, "PBEsol": -0.06, "RPBE": 0.0}, {"member": "Mg", "note": "This cell has three times the area of our usual one for this interface, in which a defect can join its own image, so other movers' values in that one aren't strictly comparable.", "r²SCAN": -0.31, "PBEsol": -0.3, "RPBE": -0.2}, {"member": "Al", "note": "This cell has three times the area of our usual one for this interface, in which a defect can join its own image, so other movers' values in that one aren't strictly comparable.", "r²SCAN": -0.27, "PBEsol": -0.27, "RPBE": -0.2}, {"member": "Si", "note": "This cell has three times the area of our usual one for this interface, in which a defect can join its own image, so other movers' values in that one aren't strictly comparable.", "r²SCAN": -0.35, "PBEsol": -0.3, "RPBE": -0.26}, {"member": "S", "note": "This cell has three times the area of our usual one for this interface, in which a defect can join its own image, so other movers' values in that one aren't strictly comparable.", "r²SCAN": -0.11, "PBEsol": -0.17, "RPBE": -0.02}, {"member": "Cl", "note": "This cell has three times the area of our usual one for this interface, in which a defect can join its own image, so other movers' values in that one aren't strictly comparable.", "r²SCAN": 0.11, "PBEsol": 0.02, "RPBE": 0.1}, {"member": "Ar", "note": "This cell has three times the area of our usual one for this interface, in which a defect can join its own image, so other movers' values in that one aren't strictly comparable.", "r²SCAN": 0.51, "PBEsol": 0.47, "RPBE": 0.5}, {"member": "Ca", "note": "This cell has three times the area of our usual one for this interface, in which a defect can join its own image, so other movers' values in that one aren't strictly comparable.", "r²SCAN": 0.26, "PBEsol": 0.24, "RPBE": 0.26}, {"member": "Sc", "note": "This cell has three times the area of our usual one for this interface, in which a defect can join its own image, so other movers' values in that one aren't strictly comparable.", "r²SCAN": -0.04, "PBEsol": -0.05, "RPBE": -0.05}, {"member": "Ti", "note": "This cell has three times the area of our usual one for this interface, in which a defect can join its own image, so other movers' values in that one aren't strictly comparable.", "r²SCAN": -0.29, "PBEsol": -0.32, "RPBE": -0.15}, {"member": "Cr", "note": "This cell has three times the area of our usual one for this interface, in which a defect can join its own image, so other movers' values in that one aren't strictly comparable.", "r²SCAN": -0.27, "PBEsol": -0.2, "RPBE": -0.13}, {"member": "Ni", "note": "This cell has three times the area of our usual one for this interface, in which a defect can join its own image, so other movers' values in that one aren't strictly comparable.", "r²SCAN": -0.55, "PBEsol": -0.55, "RPBE": -0.41}, {"member": "Zn", "note": "This cell has three times the area of our usual one for this interface, in which a defect can join its own image, so other movers' values in that one aren't strictly comparable.", "r²SCAN": -0.35, "PBEsol": -0.35, "RPBE": -0.24}, {"member": "Ga", "note": "This cell has three times the area of our usual one for this interface, in which a defect can join its own image, so other movers' values in that one aren't strictly comparable.", "r²SCAN": -0.38, "PBEsol": -0.38, "RPBE": -0.26}, {"member": "Ge", "note": "This cell has three times the area of our usual one for this interface, in which a defect can join its own image, so other movers' values in that one aren't strictly comparable.", "r²SCAN": -0.29, "PBEsol": -0.3, "RPBE": -0.21}, {"member": "As", "note": "This cell has three times the area of our usual one for this interface, in which a defect can join its own image, so other movers' values in that one aren't strictly comparable.", "r²SCAN": -0.27, "PBEsol": -0.28, "RPBE": -0.19}, {"member": "Se", "note": "This cell has three times the area of our usual one for this interface, in which a defect can join its own image, so other movers' values in that one aren't strictly comparable.", "r²SCAN": -0.15, "PBEsol": -0.17, "RPBE": -0.12}, {"member": "Br", "note": "This cell has three times the area of our usual one for this interface, in which a defect can join its own image, so other movers' values in that one aren't strictly comparable.", "r²SCAN": 0.13, "PBEsol": -0.04, "RPBE": 0.11}, {"member": "Y", "note": "This cell has three times the area of our usual one for this interface, in which a defect can join its own image, so other movers' values in that one aren't strictly comparable.", "r²SCAN": 0.3, "PBEsol": 0.28, "RPBE": 0.27}, {"member": "Zr", "note": "This cell has three times the area of our usual one for this interface, in which a defect can join its own image, so other movers' values in that one aren't strictly comparable.", "r²SCAN": 0.07, "PBEsol": 0.05, "RPBE": -0.01}, {"member": "Mo", "note": "This cell has three times the area of our usual one for this interface, in which a defect can join its own image, so other movers' values in that one aren't strictly comparable.", "r²SCAN": -0.31, "PBEsol": -0.39, "RPBE": -0.32}, {"member": "Ru", "note": "This cell has three times the area of our usual one for this interface, in which a defect can join its own image, so other movers' values in that one aren't strictly comparable.", "r²SCAN": -0.66, "PBEsol": -0.7, "RPBE": -0.58}, {"member": "Rh", "note": "This cell has three times the area of our usual one for this interface, in which a defect can join its own image, so other movers' values in that one aren't strictly comparable.", "r²SCAN": -0.66, "PBEsol": -0.68, "RPBE": -0.54}, {"member": "Pd", "note": "This cell has three times the area of our usual one for this interface, in which a defect can join its own image, so other movers' values in that one aren't strictly comparable.", "r²SCAN": -0.41, "PBEsol": -0.44, "RPBE": -0.29}, {"member": "Ag", "note": "This cell has three times the area of our usual one for this interface, in which a defect can join its own image, so other movers' values in that one aren't strictly comparable.", "r²SCAN": -0.25, "PBEsol": -0.25, "RPBE": -0.15}, {"member": "In", "note": "This cell has three times the area of our usual one for this interface, in which a defect can join its own image, so other movers' values in that one aren't strictly comparable.", "r²SCAN": -0.22, "PBEsol": -0.22, "RPBE": -0.13}, {"member": "Sn", "note": "This cell has three times the area of our usual one for this interface, in which a defect can join its own image, so other movers' values in that one aren't strictly comparable.", "r²SCAN": -0.22, "PBEsol": -0.21, "RPBE": -0.13}, {"member": "Sb", "note": "This cell has three times the area of our usual one for this interface, in which a defect can join its own image, so other movers' values in that one aren't strictly comparable.", "r²SCAN": -0.24, "PBEsol": -0.26, "RPBE": -0.16}, {"member": "Te", "note": "This cell has three times the area of our usual one for this interface, in which a defect can join its own image, so other movers' values in that one aren't strictly comparable.", "r²SCAN": -0.21, "PBEsol": -0.23, "RPBE": -0.12}, {"member": "La", "note": "This cell has three times the area of our usual one for this interface, in which a defect can join its own image, so other movers' values in that one aren't strictly comparable.", "r²SCAN": 0.82, "PBEsol": 0.87, "RPBE": 0.72}, {"member": "Hf", "note": "This cell has three times the area of our usual one for this interface, in which a defect can join its own image, so other movers' values in that one aren't strictly comparable.", "r²SCAN": -0.16, "PBEsol": -0.15, "RPBE": -0.11}, {"member": "Ta", "note": "This cell has three times the area of our usual one for this interface, in which a defect can join its own image, so other movers' values in that one aren't strictly comparable.", "r²SCAN": -0.22, "PBEsol": -0.24, "RPBE": -0.2}, {"member": "W", "note": "This cell has three times the area of our usual one for this interface, in which a defect can join its own image, so other movers' values in that one aren't strictly comparable.", "r²SCAN": -0.58, "PBEsol": -0.54, "RPBE": -0.48}, {"member": "Ir", "note": "This cell has three times the area of our usual one for this interface, in which a defect can join its own image, so other movers' values in that one aren't strictly comparable.", "r²SCAN": -0.8, "PBEsol": -0.81, "RPBE": -0.68}, {"member": "Pt", "note": "This cell has three times the area of our usual one for this interface, in which a defect can join its own image, so other movers' values in that one aren't strictly comparable.", "r²SCAN": -0.58, "PBEsol": -0.63, "RPBE": -0.45}, {"member": "Au", "note": "This cell has three times the area of our usual one for this interface, in which a defect can join its own image, so other movers' values in that one aren't strictly comparable.", "r²SCAN": -0.21, "PBEsol": -0.24, "RPBE": -0.13}, {"member": "Pb", "note": "This cell has three times the area of our usual one for this interface, in which a defect can join its own image, so other movers' values in that one aren't strictly comparable.", "r²SCAN": -0.21, "PBEsol": -0.22, "RPBE": -0.13}, {"member": "Bi", "note": "This cell has three times the area of our usual one for this interface, in which a defect can join its own image, so other movers' values in that one aren't strictly comparable.", "r²SCAN": -0.08, "PBEsol": -0.07, "RPBE": 0.0}], "agreement": {"margin": 0.05, "PBEsol against r²SCAN": {"on_each_member's_sign": {"agree": 41, "disagree": 0, "too_close_to_tell": 5}, "on_each_pair's_order": {"agree": 852, "disagree": 1, "too_close_to_tell": 182}, "mean_difference": -0.0148, "mean_absolute_difference_as_percent_of_the_mean_size": 9.4, "mean_absolute_difference_in_changes_between_members_as_percent_of_their_mean_size": 11.6}, "RPBE against r²SCAN": {"on_each_member's_sign": {"agree": 39, "disagree": 0, "too_close_to_tell": 7}, "on_each_pair's_order": {"agree": 833, "disagree": 3, "too_close_to_tell": 199}, "mean_difference": 0.0541, "mean_absolute_difference_as_percent_of_the_mean_size": 26.2, "mean_absolute_difference_in_changes_between_members_as_percent_of_their_mean_size": 21.9}}}, {"quantity": "activation energy of that mover's dilute flux in the easiest direction less the perfect crystal's, in eV (with the segregation energy counted)", "methods_and_checks": [{"for": ["H", "Li", "Be", "B", "C", "N", "O", "F", "Na", "Mg", "Al", "Si", "S", "Cl", "Ar", "Ca", "Sc", "Ti", "Ni", "Zn", "Ga", "Ge", "As", "Se", "Br", "Y", "Zr", "Mo", "Ru", "Rh", "Pd", "Ag", "In", "Sn", "Sb", "Te", "La", "Hf", "Ta", "W", "Ir", "Pt", "Au", "Pb", "Bi"], "about": "r²SCAN forms and saddles in the DFT code, from a learned potential's search, with the other methods as single points on those structures, scaled to their own lattices. They're at 0 K, with one defect in a small periodic cell. Each activation energy counts from the lowest state in its own cell, so an interface that binds the mover can have a higher one than the crystal and still carry more. H, B, C, N and O were made to travel only as interstitials. Guests weren't tried inside the liner or cap. This sort missed its lab check, of activation energies along wires' interfaces. Differences between liners or caps were off by 0.39 eV, or 128% of their measured size. Real liners and caps are often amorphous, and ours are crystals."}, {"for": ["Cr"], "about": "r²SCAN forms and saddles in the DFT code, from a learned potential's search, with the other methods as single points on those structures, scaled to their own lattices. They're at 0 K, with one defect in a small periodic cell. Each activation energy counts from the lowest state in its own cell, so an interface that binds the mover can have a higher one than the crystal and still carry more. H, B, C, N and O were made to travel only as interstitials. Guests weren't tried inside the liner or cap. This sort missed its lab check, of activation energies along wires' interfaces. Differences between liners or caps were off by 0.39 eV, or 128% of their measured size. Real liners and caps are often amorphous, and ours are crystals."}], "members": [{"member": "H", "r²SCAN": -0.34, "PBEsol": -0.36, "RPBE": -0.4}, {"member": "Li", "note": "This cell has three times the area of our usual one for this interface, in which a defect can join its own image, so other movers' values in that one aren't strictly comparable.", "r²SCAN": -0.38, "PBEsol": -0.33, "RPBE": -0.24}, {"member": "Be", "note": "This cell has three times the area of our usual one for this interface, in which a defect can join its own image, so other movers' values in that one aren't strictly comparable.", "r²SCAN": -0.53, "PBEsol": -0.52, "RPBE": -0.42}, {"member": "B", "note": "For B as an interstitial, at the interface: at its highest point in either direction the two sides have sheared by 0.4 Å, which one defect couldn't do to a wide interface, so that barrier may depend on the cell's width.", "r²SCAN": -1.83, "PBEsol": -1.8, "RPBE": -1.84}, {"member": "C", "note": "For C on a site, at the interface: in its lowest form the two sides have sheared by 0.4 Å, which one defect couldn't do to a wide interface, so its energy depends on the cell's coverage. For C on a site, at the interface: the host can rebuild around it into a structure that is 0.39 eV lower in r²SCAN, at the relaxations' settings. That was set aside, so its forms here are only metastable.", "r²SCAN": -2.08, "PBEsol": -2.1, "RPBE": -2.08}, {"member": "N", "note": "For N on a site, at the interface: in its lowest form the two sides have sheared by 0.4 Å, which one defect couldn't do to a wide interface, so its energy depends on the cell's coverage. For N on a site, at the interface: the host can rebuild around it into a structure that is 0.12 eV lower in r²SCAN, at the relaxations' settings. That was set aside, so its forms here are only metastable. For N as an interstitial, at the interface: at its highest point in either direction the two sides have sheared by 0.4 Å, which one defect couldn't do to a wide interface, so that barrier may depend on the cell's width.", "r²SCAN": -1.55, "PBEsol": -1.6, "RPBE": -1.49}, {"member": "O", "note": "For O on a site, at the interface: the host can rebuild around it into a structure that is 0.06 eV lower in r²SCAN, at the relaxations' settings. That was set aside, so its forms here are only metastable. For O as an interstitial, at the interface: at its highest point in either direction the two sides have sheared by 0.5 Å, which one defect couldn't do to a wide interface, so that barrier may depend on the cell's width.", "r²SCAN": -0.36, "PBEsol": -0.43, "RPBE": -0.41}, {"member": "F", "note": "This cell has three times the area of our usual one for this interface, in which a defect can join its own image, so other movers' values in that one aren't strictly comparable.", "r²SCAN": -0.2, "PBEsol": -0.22, "RPBE": -0.32}, {"member": "Na", "note": "This cell has three times the area of our usual one for this interface, in which a defect can join its own image, so other movers' values in that one aren't strictly comparable.", "r²SCAN": -0.34, "PBEsol": -0.29, "RPBE": -0.25}, {"member": "Mg", "note": "This cell has three times the area of our usual one for this interface, in which a defect can join its own image, so other movers' values in that one aren't strictly comparable.", "r²SCAN": -0.54, "PBEsol": -0.5, "RPBE": -0.43}, {"member": "Al", "note": "This cell has three times the area of our usual one for this interface, in which a defect can join its own image, so other movers' values in that one aren't strictly comparable.", "r²SCAN": -0.64, "PBEsol": -0.61, "RPBE": -0.56}, {"member": "Si", "note": "This cell has three times the area of our usual one for this interface, in which a defect can join its own image, so other movers' values in that one aren't strictly comparable.", "r²SCAN": -0.86, "PBEsol": -0.79, "RPBE": -0.76}, {"member": "S", "note": "This cell has three times the area of our usual one for this interface, in which a defect can join its own image, so other movers' values in that one aren't strictly comparable.", "r²SCAN": -0.7, "PBEsol": -0.74, "RPBE": -0.67}, {"member": "Cl", "note": "This cell has three times the area of our usual one for this interface, in which a defect can join its own image, so other movers' values in that one aren't strictly comparable.", "r²SCAN": -0.41, "PBEsol": -0.44, "RPBE": -0.31}, {"member": "Ar", "note": "This cell has three times the area of our usual one for this interface, in which a defect can join its own image, so other movers' values in that one aren't strictly comparable.", "r²SCAN": -0.17, "PBEsol": -0.09, "RPBE": -0.08}, {"member": "Ca", "note": "This cell has three times the area of our usual one for this interface, in which a defect can join its own image, so other movers' values in that one aren't strictly comparable.", "r²SCAN": -0.37, "PBEsol": -0.32, "RPBE": -0.32}, {"member": "Sc", "note": "This cell has three times the area of our usual one for this interface, in which a defect can join its own image, so other movers' values in that one aren't strictly comparable.", "r²SCAN": -0.75, "PBEsol": -0.7, "RPBE": -0.7}, {"member": "Ti", "note": "This cell has three times the area of our usual one for this interface, in which a defect can join its own image, so other movers' values in that one aren't strictly comparable.", "r²SCAN": -1.28, "PBEsol": -1.22, "RPBE": -1.12}, {"member": "Cr", "note": "This cell has three times the area of our usual one for this interface, in which a defect can join its own image, so other movers' values in that one aren't strictly comparable.", "r²SCAN": -0.57, "PBEsol": -0.61, "RPBE": -0.45}, {"member": "Ni", "note": "This cell has three times the area of our usual one for this interface, in which a defect can join its own image, so other movers' values in that one aren't strictly comparable.", "r²SCAN": -0.59, "PBEsol": -0.59, "RPBE": -0.43}, {"member": "Zn", "note": "This cell has three times the area of our usual one for this interface, in which a defect can join its own image, so other movers' values in that one aren't strictly comparable.", "r²SCAN": -0.48, "PBEsol": -0.47, "RPBE": -0.38}, {"member": "Ga", "note": "This cell has three times the area of our usual one for this interface, in which a defect can join its own image, so other movers' values in that one aren't strictly comparable.", "r²SCAN": -0.68, "PBEsol": -0.67, "RPBE": -0.58}, {"member": "Ge", "note": "This cell has three times the area of our usual one for this interface, in which a defect can join its own image, so other movers' values in that one aren't strictly comparable.", "r²SCAN": -0.71, "PBEsol": -0.71, "RPBE": -0.63}, {"member": "As", "note": "This cell has three times the area of our usual one for this interface, in which a defect can join its own image, so other movers' values in that one aren't strictly comparable.", "r²SCAN": -0.68, "PBEsol": -0.7, "RPBE": -0.62}, {"member": "Se", "note": "This cell has three times the area of our usual one for this interface, in which a defect can join its own image, so other movers' values in that one aren't strictly comparable.", "r²SCAN": -0.57, "PBEsol": -0.6, "RPBE": -0.53}, {"member": "Br", "note": "This cell has three times the area of our usual one for this interface, in which a defect can join its own image, so other movers' values in that one aren't strictly comparable.", "r²SCAN": -0.45, "PBEsol": -0.48, "RPBE": -0.39}, {"member": "Y", "note": "This cell has three times the area of our usual one for this interface, in which a defect can join its own image, so other movers' values in that one aren't strictly comparable.", "r²SCAN": -0.65, "PBEsol": -0.6, "RPBE": -0.61}, {"member": "Zr", "note": "This cell has three times the area of our usual one for this interface, in which a defect can join its own image, so other movers' values in that one aren't strictly comparable.", "r²SCAN": -1.07, "PBEsol": -1.0, "RPBE": -1.07}, {"member": "Mo", "note": "This cell has three times the area of our usual one for this interface, in which a defect can join its own image, so other movers' values in that one aren't strictly comparable.", "r²SCAN": -1.57, "PBEsol": -1.59, "RPBE": -1.56}, {"member": "Ru", "note": "This cell has three times the area of our usual one for this interface, in which a defect can join its own image, so other movers' values in that one aren't strictly comparable.", "r²SCAN": -1.07, "PBEsol": -1.13, "RPBE": -0.98}, {"member": "Rh", "note": "This cell has three times the area of our usual one for this interface, in which a defect can join its own image, so other movers' values in that one aren't strictly comparable.", "r²SCAN": -0.73, "PBEsol": -0.77, "RPBE": -0.62}, {"member": "Pd", "note": "This cell has three times the area of our usual one for this interface, in which a defect can join its own image, so other movers' values in that one aren't strictly comparable.", "r²SCAN": -0.39, "PBEsol": -0.42, "RPBE": -0.31}, {"member": "Ag", "note": "This cell has three times the area of our usual one for this interface, in which a defect can join its own image, so other movers' values in that one aren't strictly comparable.", "r²SCAN": -0.28, "PBEsol": -0.29, "RPBE": -0.24}, {"member": "In", "note": "This cell has three times the area of our usual one for this interface, in which a defect can join its own image, so other movers' values in that one aren't strictly comparable.", "r²SCAN": -0.54, "PBEsol": -0.51, "RPBE": -0.5}, {"member": "Sn", "note": "This cell has three times the area of our usual one for this interface, in which a defect can join its own image, so other movers' values in that one aren't strictly comparable.", "r²SCAN": -0.66, "PBEsol": -0.63, "RPBE": -0.63}, {"member": "Sb", "note": "This cell has three times the area of our usual one for this interface, in which a defect can join its own image, so other movers' values in that one aren't strictly comparable.", "r²SCAN": -0.76, "PBEsol": -0.76, "RPBE": -0.72}, {"member": "Te", "note": "This cell has three times the area of our usual one for this interface, in which a defect can join its own image, so other movers' values in that one aren't strictly comparable.", "r²SCAN": -0.71, "PBEsol": -0.73, "RPBE": -0.68}, {"member": "La", "note": "This cell has three times the area of our usual one for this interface, in which a defect can join its own image, so other movers' values in that one aren't strictly comparable.", "r²SCAN": -0.59, "PBEsol": -0.49, "RPBE": -0.63}, {"member": "Hf", "note": "This cell has three times the area of our usual one for this interface, in which a defect can join its own image, so other movers' values in that one aren't strictly comparable.", "r²SCAN": -1.12, "PBEsol": -1.04, "RPBE": -1.08}, {"member": "Ta", "note": "This cell has three times the area of our usual one for this interface, in which a defect can join its own image, so other movers' values in that one aren't strictly comparable.", "r²SCAN": -1.52, "PBEsol": -1.44, "RPBE": -1.51}, {"member": "W", "note": "This cell has three times the area of our usual one for this interface, in which a defect can join its own image, so other movers' values in that one aren't strictly comparable.", "r²SCAN": -1.98, "PBEsol": -1.85, "RPBE": -1.87}, {"member": "Ir", "note": "This cell has three times the area of our usual one for this interface, in which a defect can join its own image, so other movers' values in that one aren't strictly comparable.", "r²SCAN": -0.98, "PBEsol": -1.02, "RPBE": -0.87}, {"member": "Pt", "note": "This cell has three times the area of our usual one for this interface, in which a defect can join its own image, so other movers' values in that one aren't strictly comparable.", "r²SCAN": -0.56, "PBEsol": -0.61, "RPBE": -0.46}, {"member": "Au", "note": "This cell has three times the area of our usual one for this interface, in which a defect can join its own image, so other movers' values in that one aren't strictly comparable.", "r²SCAN": -0.23, "PBEsol": -0.27, "RPBE": -0.21}, {"member": "Pb", "note": "This cell has three times the area of our usual one for this interface, in which a defect can join its own image, so other movers' values in that one aren't strictly comparable.", "r²SCAN": -0.61, "PBEsol": -0.61, "RPBE": -0.61}, {"member": "Bi", "note": "This cell has three times the area of our usual one for this interface, in which a defect can join its own image, so other movers' values in that one aren't strictly comparable.", "r²SCAN": -0.57, "PBEsol": -0.56, "RPBE": -0.57}], "agreement": {"margin": 0.05, "PBEsol against r²SCAN": {"on_each_member's_sign": {"agree": 46, "disagree": 0}, "on_each_pair's_order": {"agree": 883, "disagree": 0, "too_close_to_tell": 152}, "mean_difference": 0.00957, "mean_absolute_difference_as_percent_of_the_mean_size": 5.2, "mean_absolute_difference_in_changes_between_members_as_percent_of_their_mean_size": 11.2}, "RPBE against r²SCAN": {"on_each_member's_sign": {"agree": 46, "disagree": 0}, "on_each_pair's_order": {"agree": 866, "disagree": 4, "too_close_to_tell": 165}, "mean_difference": 0.0546, "mean_absolute_difference_as_percent_of_the_mean_size": 8.9, "mean_absolute_difference_in_changes_between_members_as_percent_of_their_mean_size": 13.5}}}]}